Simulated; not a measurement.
{"title": "Ordered monolayers of R–SH (R = 1H,1H,2H,2H-perfluorodecyl) on bare rutile TiO₂(110)", "method": "Plane-wave PAW DFT in VASP 6.6.1, at 0 K with no vibrations. rev-vdW-DF2 relaxed the structures, and r²SCAN+rVV10, optB88-vdW and BEEF-vdW are single points on those. The three vdW-DFs use VASP's recommended PAW datasets at 500 eV, and r²SCAN+rVV10 harder ones at 600 eV. The single points have real-space projectors, a dipole correction and on a metal a finer mesh of k-points than the relaxations. Smearing is Gaussian, of 0.15 eV on a metal and otherwise 0.03, and energies are extrapolated to none. At each density, rigid molecules with extended chains were packed from random starts, the learned potential PET-MAD-S with D3 relaxed and varied the best of those, and DFT relaxed the lowest few. The free molecule is the lowest of up to four conformers, with its chain extended. A second search on the potential began from the lowest arrangements of the heads and their protons that it had found with ethyl tails.", "known_errors": "This kind of calculation missed our marks against measured monolayers, each of which was compared at its measured density, or else at the one with the lowest energy per molecule. For 33 layers the change of work function was off by 0.5 to 0.6 eV (69 to 87%, by the functional), mostly too negative, which is about as poor as guessing one value. Only 8 of those were measured from a clean face, and there rev-vdW-DF2 was off by 0.4 eV (56%). The tilts of 22 were off by 23° (109%), mostly too large. The thicknesses of 13 were off by 18%, and the densities of 18 by 19%, both mostly too small. The energies are unchecked. A second, harder search of 55 random layers found a packing over 0.1 eV lower for 3 of them, by up to 0.3 eV (16%). It moved their changes of work function, which depend strongly on the packing, by about 0.14 eV (12%) on average, and by up to 1.6 eV. Finer k-points moved 16 layers' energies by at most 0.02 eV (0.3% on average). The layer is a perfect crystal with at most three molecules in its cell, on a flat face. So small a cell can space the heads unevenly, which overstates a layer's crowding. A real layer has disordered chains, domains and pinholes, and may rebuild the face, as thiolates do on Cu, Ag and Au by binding adatoms. The search started from the stated form of the head, with acidic protons free to move, so another form may be lower. No barrier to forming the layer, or to its falling apart, was calculated. The energies leave out the entropy that a gas loses on binding, and any solvent, so they don't by themselves say which density forms. ", "face": {"name": "bare rutile TiO₂(110)", "made": "The slab was cut from the bulk crystal, with 3 trilayers, of which the lowest is held. Its back has split water, which stands in for the crystal below. It keeps the lattice constants of r²SCAN+rVV10, and was relaxed again in each layer's own cell.", "caveat": "Binding on this face swings with the number of layers. On the bare slab, split water is bound about 0.1 eV (8%) more strongly than the mean for six and seven layers, and NH₃ within 2% of it. The slab's highest filled level lies in its lower half, about 0.3 eV inside the upper half's gap."}, "molecule": {"formula": "C₁₀H₅F₁₇S", "smiles": "SCCC(F)(F)C(F)(F)C(F)(F)C(F)(F)C(F)(F)C(F)(F)C(F)(F)C(F)(F)F", "R": "1H,1H,2H,2H-perfluorodecyl"}, "equation": "R–SH → RS* + H*", "notation": "* marks what is on the face, and a negative energy is downhill from the clean face and the gas. The H* is on one of the face's anions. A tilt is from the face's normal, and the thickness runs from the clean face's highest atom to each molecule's highest, both other than H, and is averaged over the cell's molecules. The change of work function is that of the vacuum level over the face, against that under the slab. It leaves out band bending.", "layers": [{"molecules_per_nm²": 3.49, "area_per_molecule_Å²": 28.7, "molecules_in_the_cell": 2, "k_points": "2×3", "energy_of_the_equation_per_molecule_eV": {"rev-vdW-DF2": -1.53, "r²SCAN+rVV10": -1.76, "optB88-vdW": -2.06, "BEEF-vdW": -1.35}, "energy_per_area_in_rev-vdW-DF2_eV_per_nm²": -5.3, "change_of_work_function_eV": {"rev-vdW-DF2": 0.18, "r²SCAN+rVV10": 0.22, "optB88-vdW": 0.19, "BEEF-vdW": 0.27}, "tilt_of_each_tail_degrees": [28, 20], "thickness_Å": 13.5, "gauche_bonds_within_the_cell's_tails": 0, "each_molecule's_bonds_to_the_face_Å": ["S–Ti 2.80", "S–Ti 2.40"], "packings_relaxed_with_the_potential": 451, "DFT's_other_packings_above_it_eV_per_molecule": [0.27, 0.28], "notes_on_the_results": {"doubts": ["Protons moved as it relaxed. In each cell the molecules have given 1 to the face, where by the equation they give 2. The values are of the relaxed structure."]}}, {"molecules_per_nm²": 2.61, "area_per_molecule_Å²": 38.3, "molecules_in_the_cell": 1, "k_points": "3×3", "energy_of_the_equation_per_molecule_eV": {"rev-vdW-DF2": -1.49, "r²SCAN+rVV10": -1.75, "optB88-vdW": -2.02, "BEEF-vdW": -1.27}, "energy_per_area_in_rev-vdW-DF2_eV_per_nm²": -3.9, "change_of_work_function_eV": {"rev-vdW-DF2": 0.23, "r²SCAN+rVV10": 0.3, "optB88-vdW": 0.23, "BEEF-vdW": 0.3}, "tilt_of_each_tail_degrees": [49], "thickness_Å": 10.6, "gauche_bonds_within_the_cell's_tails": 0, "each_molecule's_bonds_to_the_face_Å": ["S–Ti 2.42"], "packings_relaxed_with_the_potential": 224, "DFT's_other_packings_above_it_eV_per_molecule": [0.04, 0.04]}, {"molecules_per_nm²": 2.09, "area_per_molecule_Å²": 47.8, "molecules_in_the_cell": 2, "k_points": "1×3", "energy_of_the_equation_per_molecule_eV": {"rev-vdW-DF2": -1.59, "r²SCAN+rVV10": -1.89, "optB88-vdW": -2.12, "BEEF-vdW": -1.41}, "energy_per_area_in_rev-vdW-DF2_eV_per_nm²": -3.3, "change_of_work_function_eV": {"rev-vdW-DF2": -0.09, "r²SCAN+rVV10": -0.04, "optB88-vdW": -0.08, "BEEF-vdW": -0.02}, "tilt_of_each_tail_degrees": [58, 63], "thickness_Å": 8.9, "gauche_bonds_within_the_cell's_tails": 0, "each_molecule's_bonds_to_the_face_Å": ["S–Ti 2.31", "S–Ti 2.42"], "packings_relaxed_with_the_potential": 477, "DFT's_other_packings_above_it_eV_per_molecule": [0.07, 0.07]}], "between_the_densities": {"molecules_per_nm²_with_the_lowest_energy_per_molecule": {"rev-vdW-DF2": 2.09, "r²SCAN+rVV10": 2.09, "optB88-vdW": 2.09, "BEEF-vdW": 2.09}, "one_density_is_within_0.05_eV_of_the_lowest_in_every_method": true, "energy_of_each_added_molecule_eV": {"from 2.09 to 2.61 per nm²": {"rev-vdW-DF2": -1.1, "r²SCAN+rVV10": -1.2, "optB88-vdW": -1.6, "BEEF-vdW": -0.7}, "from 2.61 to 3.49 per nm²": {"rev-vdW-DF2": -1.6, "r²SCAN+rVV10": -1.8, "optB88-vdW": -2.2, "BEEF-vdW": -1.6}}, "note": "An added molecule's energy is a small difference between two layers, which magnifies their errors several times."}, "structure_of_one_layer": {"molecules_per_nm²": 3.49, "cell_Å": [[7.142, 5.23, 0.0], [-3.83, 5.23, 0.0], [0.0, 0.0, 42.0]], "atoms_Å": ["O 3.42 10.30 1.39 held", "H -3.14 5.73 1.00 held", "O -1.92 2.62 2.00 held", "H 4.75 8.48 1.43 held", "Ti 0.00 0.00 3.27 held", "Ti -0.72 3.49 3.27 held", "O 0.44 1.90 3.27 held", "O -1.89 5.08 3.27 held", "O -1.92 2.62 4.54 held", "O -3.79 5.23 5.32", "Ti -1.90 2.61 6.67", "Ti -2.64 6.07 6.65", "O -1.45 4.51 6.59", "O 0.05 2.45 6.55", "O -3.83 5.22 7.88", "O -1.89 2.60 8.56", "Ti -3.82 5.21 10.01", "Ti -0.64 3.52 9.90", "O 0.51 1.87 10.03", "O -1.87 5.06 9.93", "O -1.87 2.54 11.18", "O -1.35 6.81 1.39 held", "H -0.76 7.48 1.00 held", "O 0.47 4.36 2.00 held", "H -0.01 5.00 1.43 held", "Ti 2.38 1.74 3.27 held", "Ti 1.66 5.23 3.27 held", "O 2.82 3.64 3.27 held", "O 0.49 6.82 3.27 held", "O 0.47 4.36 4.54 held", "O -1.44 6.94 5.31", "Ti 0.49 4.33 6.61", "Ti -0.25 7.82 6.42", "O 0.92 6.24 6.57", "O 2.43 4.19 6.53", "O -1.43 6.98 7.90", "O 0.52 4.30 8.55", "Ti -1.40 6.94 9.77", "Ti 1.69 5.21 10.01", "O 2.89 3.59 10.01", "O 0.54 6.83 9.89", "O 0.44 4.39 11.09", "O 1.03 8.56 1.39 held", "H 1.62 9.22 1.00 held", "O 2.85 6.10 2.00 held", "H 2.37 6.74 1.43 held", "Ti 4.76 3.49 3.27 held", "Ti 4.04 6.97 3.27 held", "O 5.20 5.38 3.27 held", "O 2.87 8.56 3.27 held", "O 2.85 6.10 4.54 held", "O 0.96 8.70 5.30", "Ti 2.86 6.09 6.61", "Ti 2.19 9.62 6.52", "O 3.29 7.99 6.57", "O 4.80 5.93 6.54", "O 0.93 8.71 7.82", "O 2.88 6.06 8.55", "Ti 0.96 8.70 9.59", "Ti 4.00 6.90 9.89", "O 5.20 5.32 9.91", "O 2.88 8.55 9.93", "O 2.89 6.09 11.11", "S 2.86 1.67 12.54", "C 1.68 2.87 13.26", "C 1.40 2.62 14.74", "C 0.55 3.74 15.32", "F -0.56 4.00 14.53", "F 1.27 4.92 15.38", "C 0.03 3.40 16.76", "F 1.01 2.70 17.40", "F -1.06 2.58 16.61", "C -0.38 4.60 17.67", "F 0.74 5.30 18.01", "F -1.22 5.42 16.96", "C -1.13 4.14 18.99", "F -0.42 3.12 19.55", "F -2.36 3.69 18.63", "C -1.31 5.26 20.08", "F -0.09 5.73 20.45", "F -2.03 6.28 19.52", "C -2.05 4.77 21.38", "F -3.23 4.18 21.04", "F -1.26 3.85 22.00", "C -2.37 5.91 22.41", "F -3.27 6.77 21.86", "F -1.22 6.60 22.70", "C -2.96 5.42 23.77", "F -2.06 4.69 24.46", "F -3.29 6.50 24.50", "F -4.07 4.67 23.58", "H 0.75 2.85 12.68", "H 2.14 3.85 13.10", "H 2.33 2.57 15.33", "H 0.86 1.67 14.88", "S 6.98 5.21 12.40", "C 5.88 3.79 12.80", "C 5.99 3.30 14.25", "C 5.41 4.27 15.25", "F 4.15 4.68 14.84", "F 6.19 5.41 15.35", "C 5.27 3.69 16.69", "F 6.43 3.05 17.02", "F 4.27 2.74 16.66", "C 4.96 4.76 17.79", "F 6.13 5.38 18.11", "F 4.09 5.69 17.28", "C 4.33 4.19 19.11", "F 5.15 3.20 19.58", "F 3.11 3.65 18.80", "C 4.10 5.26 20.24", "F 5.30 5.82 20.57", "F 3.28 6.23 19.74", "C 3.46 4.69 21.55", "F 2.30 4.04 21.24", "F 4.33 3.79 22.10", "C 3.12 5.77 22.63", "F 2.20 6.64 22.13", "F 4.25 6.45 22.96", "C 2.52 5.19 23.96", "F 3.39 4.36 24.57", "F 2.26 6.23 24.79", "F 1.36 4.54 23.73", "H 6.17 2.95 12.16", "H 4.84 4.09 12.57", "H 7.04 3.10 14.52", "H 5.44 2.35 14.33", "H 2.16 0.54 12.85", "H -1.46 1.90 11.83"]}, "run_times": ["rev-vdW-DF2 relaxation of a molecule in VASP, with the learned potential PET-MAD-S choosing the steps, 2 runs (33 atoms): 560 to 885 s each on 32 vCPUs (AMD EPYC).", "single points of a molecule in VASP, in rev-vdW-DF2, optB88-vdW, BEEF-vdW (33 atoms): 979 s on 32 vCPUs (AMD EPYC).", "single points of a molecule in VASP, in r²SCAN+rVV10 (33 atoms): 434 s on 32 vCPUs (AMD EPYC).", "search over packings with the learned potential PET-MAD-S and D3, 12 runs (81 to 171 atoms): 473 to 2,328 s each on 32 vCPUs (AMD EPYC, Intel Xeon).", "rev-vdW-DF2 relaxation in VASP, with the learned potential PET-MAD-S choosing the steps, 15 runs (63 to 171 atoms): 601 to 5,407 s each on 32 vCPUs (AMD EPYC, Intel Xeon).", "single points in VASP, in rev-vdW-DF2, optB88-vdW, BEEF-vdW, 5 runs (63 to 171 atoms): 437 to 2,564 s each on 32 vCPUs (AMD EPYC, Intel Xeon).", "single points in VASP, in r²SCAN+rVV10, 6 runs (42 to 171 atoms): 1,166 to 3,591 s each on 32 vCPUs (AMD EPYC).", "single points in VASP, in rev-vdW-DF2, with spin, 3 runs (75 to 171 atoms): 893 to 2,615 s each on 32 vCPUs (AMD EPYC).", "search over packings with the learned potential PET-MAD-S and D3, 6 runs (51 to 75 atoms): 196 to 779 s each on 16 vCPUs (AMD EPYC, Intel Xeon).", "rev-vdW-DF2 relaxation in VASP, with the learned potential PET-MAD-S choosing the steps, 3 runs (42 atoms): 548 to 993 s each on 16 vCPUs (AMD EPYC, Intel Xeon).", "single points in VASP, in rev-vdW-DF2, optB88-vdW, BEEF-vdW (42 atoms): 627 s on 16 vCPUs (AMD EPYC)."]}